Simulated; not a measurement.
{"formula": "ThPo2Cl2", "space_group": "C2/m", "property": "orbital make-up of the electronic states", "method": {"name": "r²SCAN+rVV10, with Löwdin's projections of the states", "program": "our DFT code", "known_error": "In our tests on 61 crystals, our DFT code and VASP agreed within 0.05 eV on a centre and 1 point on a share nine times in ten, but another choice of orbitals often changes a share by 10 to 60% of itself, and typically moves a centre by 0.1 eV, or by 0.3 for an early metal's d and 0.7 for a metal's p."}, "notes": ["Our DFT code projects the states on free atoms' orbitals, made orthogonal by Löwdin's method, and our own script averages over energy, so counts and shares are approximate.", "A shell's centre is the mean energy of the middle 80% of its filled states, over all its element's atoms, and its marks are the means around their 10% and 90% points. Its count includes its share of the bonds, so a formally empty shell has one too.", "Energies are from the Fermi level, and states are counted down to −12 eV, or −17 for Th 6d, Po 6p and Cl 3p. A shell may have gaps between its marks, so its centre is a mean and needn't be a level. Weight in a distant band can pull a mark far out, and the centre too.", "Densities of states are of both spins, and are converged to about 5%, except beside narrow peaks and in dips. Those at the Fermi level are averaged over about 0.1 eV, so beside a steep edge they take in its tail.", "The rest of the states lies in shells that aren't named, such as most elements' outer s, or in no orbital, as between the atoms. Most metals' empty p shells aren't projected on, so their neighbours' counts and shares take in part of that weight.", "The d shell of Th is wide enough to take in part of the neighbours' states, so its weight in the filled states and at the Fermi level can be too high.", "The f shell of Th is empty in the free atom, so its count is mixed in from other states, and its weight in the filled states and at the Fermi level depends much on the projection.", "These states are calculated without spin–orbit coupling, which would split Po 6p, Th 5f and Th 6d.", "The remaining notes are on the crystal's structure and ground state.", "Nearly all the compounds of Po from which the hull is built are copies of like elements' compounds, so a missing competing phase is likelier than usual."], "values": {"filled_shells": {"Th 6d": {"electrons_per_atom": 2.2, "centre_eV": null, "lower_mark_eV": null, "upper_mark_eV": -1.1}, "Th 5f": {"electrons_per_atom": 0.6, "centre_eV": -2.7, "lower_mark_eV": -5.2, "upper_mark_eV": -0.6}, "Po 6p": {"electrons_per_atom": 4.1, "centre_eV": -2.32, "lower_mark_eV": -4.7, "upper_mark_eV": -0.8}, "Cl 3p": {"electrons_per_atom": 5.3, "centre_eV": -4.75, "lower_mark_eV": -5.6, "upper_mark_eV": -3.6}}, "states_at_the_fermi_level_per_eV_per_atom": 0.21, "mean_states_per_eV_per_atom_in_ranges_from_the_fermi_level": {"−1.5 to 0 eV": 0.41, "−0.3 to 0 eV": 0.2, "0 to 0.3 eV": 0.2, "0 to 1.5 eV": 0.23}, "shares_at_the_fermi_level_percent": {"Po 6p": 71, "Th 6d": 12, "Th 5f": 11, "Cl 3p": 1, "the rest": 5}, "states_at_the_fermi_level_per_eV_per_atom_of_its_element": {"Th 6d": 0.13, "Th 5f": 0.11, "Po 6p": 0.37, "Cl 3p": 0.006}}, "structure": {"cell": {"a": 7.214, "b": 14.005, "c": 7.746, "beta": 120.51}, "sites": [["Th", "4g", 0, 0.1539, 0], ["Po", "4i", 0.2416, 0, 0.378], ["Po", "4i", 0.2474, 0, 0.86], ["Cl", "8j", 0.0658, 0.2798, 0.7609]], "relaxed_in": "r²SCAN+rVV10", "starting_structure": "a guess, made by putting other elements into another crystal's structure, with its cell estimated from like compounds, by learned potentials and a fit to DFT's volumes"}, "ground_state": {"method": "r²SCAN+rVV10", "program": "our DFT code", "energy_above_hull_meV_per_atom": 51, "magnetic_order": "none"}, "notes_on_the_results": {"notes": ["Part of Th 6d lies far down, among the s bands, which pull its lower mark down to −13.3 eV, and can pull its centre too, which comes out at −4.47 eV, so neither is given as a value.", "Within 1.5 eV of the Fermi level the density of states, per eV and atom and averaged over about 0.1 eV, is highest (0.91) at −1.10 eV. It stays above half of that from −2.58 to −0.93 eV, which reaches beyond those 1.5 eV. Within 1.5 eV of the Fermi level it is lowest (0.085) at +0.55 eV.", "The remaining notes are on the crystal's structure and ground state.", "Spin–orbit coupling takes the ground state's density of states at the Fermi level from 0.21 to 0.27 per eV per atom."]}, "run_times": {"this_property": ["Our DFT code, r²SCAN+rVV10 single point with density of states (10 atoms, 6×6×6 k-mesh, 1,210-point k-mesh for the density of states): 1.8 min on 16 vCPUs (Intel Xeon)."]}}